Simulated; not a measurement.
{"title": "N dissolved in Mo₃Al, between its sites and at its vacancies", "series": ["Light impurities in Mo₃Al, at Al vacancies", "Light impurities in Mo₃Al, at Mo vacancies", "Light impurities in Mo₃Al, between the sites", "N in intermetallic compounds, at vacancies", "N in intermetallic compounds, between the sites"], "method": "Plane-wave PAW DFT in VASP 6.6.1, in a neutral periodic cell of the ideal crystal, of fixed size, with no spin–orbit coupling. The supercells have no spin, though PBEsol tested the guest's main structures for a moment. The learned potentials PET-MAD-S 1.6 and PET-OMat-S 1.0 proposed structures and shaped the optimiser's steps, and give none of the values. r²SCAN relaxed them with quicker settings: a coarse 2×2×2 k-mesh, a smearing of 0.2 eV, a cutoff of 400 eV, and softer PAW datasets, some with fewer semicore shells. Those also gave the guest's force constants, by central differences with the host held still. Its final energies are single points at 500 eV, with the recommended or harder datasets, on a 4×4×4 mesh in the coarse mesh's density (Harris's energy), extrapolated from a smearing of 0.1 eV to none. For those each structure was given any symmetry that it had within 0.1 Å, and stretched to those datasets' lattice, which was relaxed at 800 eV. r²SCAN+rVV10, PBEsol and RPBE gave single points at those structures on the coarse mesh, stretched to each one's own lattice (for r²SCAN+rVV10 only to first order, by the pressure), and take r²SCAN's correction for the mesh and its force constants. Each relaxed its own gases and elements.", "search": "Each potential relaxed the guest from starts all over the crystal and within 2.8 Å of each vacancy, and shook the lowest forms. Forms with a neighbour of another element in the vacancy, and the guest at that neighbour's site, were also sought. r²SCAN screened the unlike low ones by single points, and relaxed the likeliest. A lower form can be missed, and the guest meets no other defect or guest. Twenty random cases were searched again, harder and from another seed but with the same potentials. They gave no lower interstitial, and one trap that was 0.04 eV lower. ", "definitions": "A solution energy is that of putting one guest atom in the crystal, in the lowest form found, and is positive where that costs energy. It's static unless it has the zero-point energies, of the guest and the gas alone. At a vacancy the guest may take the empty site or lie beside it, and the removed atom joins its own pure element (face-centred cubic Al; body-centred cubic Mo), so those energies are lower in a crystal that is poor in that element, and the sites are not for one equilibrium. A binding energy is that gained when an interstitial guest meets a vacancy that is already there. A solubility is the guests per host atom in equilibrium with 1 bar of each named gas, for an ideal gas and guests that don't meet. Above about −2 it only says how far the guest's activity must fall for the solution to be dilute, and any compound that the guest forms with the host would cap it. Values at a temperature count the guest's own harmonic vibrations and its equivalent places, but not the host's vibrations, expansion, melting or changes of phase, which can be worth a decade or two. A relaxation volume is the defect's swelling of the crystal at a fixed shape: the rise in the cell's pressure times its volume, over the bulk modulus for an even scaling of the perfect crystal. A free crystal's can differ much where the crystal is anisotropic or its atoms shift under pressure, and a small one even in sign. The strain energy is roughly what the even swelling would release, and hasn't been taken off.", "known_errors": "We found no sound measurement for this sort of guest and host, so these values are unchecked. In tests, a still finer mesh moved solution and binding energies by up to 0.07 eV (6%) in eight cases, harder datasets at 600 eV by up to 0.04 eV (1%) in six, and a self-consistent density moved five solution energies by up to 0.03 eV (1%). Seventeen metals' vacancies were within 3% of a second program's. The fine mesh's own correction can be 0.6 eV (20 to 60%), so the other methods, which borrow it, aren't wholly independent. The cell's size wasn't tested. Relaxation volumes come from the coarse mesh, and were up to 12% off for five interstitials, and probably about 20% for copper's vacancy, though one doubtful test gave 50%.", "host": {"name": "Mo₃Al", "structure": "Cr₃Si type (A15)", "space_group": "Pm-3n (223)", "r²SCAN lattice constants, Å": [4.952, 4.952, 4.952], "r²SCAN bulk modulus, under a uniform stretch with no relaxation, GPa": 235, "supercell": "128 sites, about 14 Å or more from their images", "formation energy, eV per atom": {"r²SCAN": -0.26, "r²SCAN+rVV10": -0.25, "PBEsol": -0.24, "RPBE": -0.24}, "r²SCAN mean Bader charges, e": {"Mo": -0.4, "Al": 1.19}}, "forms": {"as an interstitial": {"solution energy, eV": {"from N₂ gas": {"static": {"r²SCAN": 1.76, "r²SCAN+rVV10": 1.68, "PBEsol": 1.46, "RPBE": 1.96}, "with zero-point energies": {"r²SCAN": 1.78, "r²SCAN+rVV10": 1.7, "PBEsol": 1.48, "RPBE": 1.99}}, "from NH₃, leaving H₂": {"static": {"r²SCAN": 2.75, "r²SCAN+rVV10": 2.68, "PBEsol": 2.69, "RPBE": 2.78}, "with zero-point energies": {"r²SCAN": 2.33, "r²SCAN+rVV10": 2.25, "PBEsol": 2.27, "RPBE": 2.38}}}, "agreement": "r²SCAN, r²SCAN+rVV10, PBEsol and RPBE put the static solution energy from N₂ gas from 1.46 to 1.96 eV, a spread of 28% of r²SCAN's value.", "log₁₀ of the solubility in this form": {"under N₂": {"100 °C": {"r²SCAN": -27.4, "r²SCAN+rVV10": -26.3, "PBEsol": -23.3, "RPBE": -30.2}, "400 °C": {"r²SCAN": -16.8, "r²SCAN+rVV10": -16.1, "PBEsol": -14.5, "RPBE": -18.3}, "800 °C": {"r²SCAN": -11.7, "r²SCAN+rVV10": -11.3, "PBEsol": -10.3, "RPBE": -12.7}}, "under NH₃ and H₂": {"100 °C": {"r²SCAN": -30.7, "r²SCAN+rVV10": -29.7, "PBEsol": -29.9, "RPBE": -31.3}, "400 °C": {"r²SCAN": -16.0, "r²SCAN+rVV10": -15.4, "PBEsol": -15.6, "RPBE": -16.4}, "800 °C": {"r²SCAN": -9.0, "r²SCAN+rVV10": -8.6, "PBEsol": -8.7, "RPBE": -9.2}}}, "r²SCAN's lowest form": {"form": "The guest lies 1.55 Å from the nearest site, which is one of Mo.", "guest's nearest atoms' distances, Å": {"Mo": [1.89, 1.94, 1.94, 2.14], "Al": [2.25]}, "guest's Bader charge, e": -1.5, "guest's Bader volume, Å³": 9.2, "quanta of the guest's vibrations, meV": [40, 51, 104], "relaxation volume, Å³": 10.9, "strain energy of the fixed cell, eV": 0.04, "atoms around the guest (x y z from it, Å)": "Mo -1.66 0.00 0.90; Mo 1.30 1.32 -0.58; Mo 1.30 -1.32 -0.58; Mo -1.33 0.00 -1.69; Al 1.08 0.00 1.98; Al -1.36 -2.52 -0.47; Al -1.36 2.52 -0.47; Al 1.15 0.00 -3.01; Mo -0.13 -2.51 2.03; Mo -0.13 2.51 2.03"}, "other low forms": [{"static energy over that form, eV": {"r²SCAN": 0.01, "r²SCAN+rVV10": 0.01, "PBEsol": 0.0, "RPBE": 0.01}, "in r²SCAN": {"form": "The guest lies 1.56 Å from the nearest site, which is one of Mo.", "guest's nearest atoms' distances, Å": {"Mo": [1.88, 1.88, 2.08, 2.08]}, "guest's Bader charge, e": -1.5, "guest's Bader volume, Å³": 9.2, "quanta of the guest's vibrations, meV": [33, 46, 110], "relaxation volume, Å³": 10.7, "strain energy of the fixed cell, eV": 0.04, "atoms around the guest (x y z from it, Å)": "Mo -1.52 -0.46 -1.01; Mo 1.52 1.01 0.46; Mo 1.25 -1.61 0.43; Mo -1.25 -0.43 1.61; Al -1.22 2.12 0.36; Al 1.22 -0.36 -2.12; Mo 0.00 2.14 -2.14; Al 1.26 -0.34 2.89; Al -1.26 -2.89 0.34"}}, {"static energy over that form, eV": {"r²SCAN": 0.15, "r²SCAN+rVV10": 0.14, "PBEsol": 0.23, "RPBE": 0.23}, "in r²SCAN": {"form": "The guest lies 1.63 Å from the nearest site, which is one of Mo.", "guest's nearest atoms' distances, Å": {"Al": [1.86], "Mo": [1.92, 1.92, 2.21, 2.29]}, "guest's Bader charge, e": -1.66, "guest's Bader volume, Å³": 9.7, "quanta of the guest's vibrations, meV": [41, 62, 91], "relaxation volume, Å³": 9.3, "strain energy of the fixed cell, eV": 0.03, "atoms around the guest (x y z from it, Å)": "Al -0.98 1.43 0.67; Mo 1.80 0.08 0.66; Mo -1.03 -1.41 -0.80; Mo 0.33 1.21 -1.82; Mo -0.82 -1.18 1.78; Al 1.64 -1.26 -1.93; Mo 1.63 -2.48 0.59; Mo 1.67 2.54 0.62; Mo -2.16 1.27 -1.93; Mo 0.39 1.30 3.10; Mo -3.40 0.02 0.56"}}]}, "at the Al vacancy": {"lone vacancy's formation energy, eV": {"r²SCAN": 3.8, "r²SCAN+rVV10": 3.88, "PBEsol": 3.75, "RPBE": 3.52}, "solution energy, with the making of the vacancy, eV": {"from N₂ gas": {"static": {"r²SCAN": 3.97, "r²SCAN+rVV10": 3.88, "PBEsol": 3.66, "RPBE": 4.1}, "with zero-point energies": {"r²SCAN": 3.96, "r²SCAN+rVV10": 3.88, "PBEsol": 3.65, "RPBE": 4.1}}, "from NH₃, leaving H₂": {"static": {"r²SCAN": 4.96, "r²SCAN+rVV10": 4.88, "PBEsol": 4.89, "RPBE": 4.92}, "with zero-point energies": {"r²SCAN": 4.51, "r²SCAN+rVV10": 4.43, "PBEsol": 4.45, "RPBE": 4.48}}}, "binding energy, eV": {"static": {"r²SCAN": 1.59, "r²SCAN+rVV10": 1.68, "PBEsol": 1.54, "RPBE": 1.38}, "with zero-point energies": {"r²SCAN": 1.62, "r²SCAN+rVV10": 1.7, "PBEsol": 1.57, "RPBE": 1.41}}, "agreement": "r²SCAN, r²SCAN+rVV10, PBEsol and RPBE put the static binding energy from 1.38 to 1.68 eV, a spread of 19% of r²SCAN's value.", "log₁₀ of the vacancies per host atom that would trap half of the guests": {"100 °C": {"r²SCAN": -22.4, "r²SCAN+rVV10": -23.5, "PBEsol": -21.7, "RPBE": -19.5}, "400 °C": {"r²SCAN": -12.7, "r²SCAN+rVV10": -13.3, "PBEsol": -12.3, "RPBE": -11.1}, "800 °C": {"r²SCAN": -8.1, "r²SCAN+rVV10": -8.5, "PBEsol": -7.9, "RPBE": -7.2}}, "in r²SCAN": {"form": "The guest lies 1.04 Å from the nearest site, which is one of Al. Site with no atom of its own within 0.7 Å: Al (1.0 Å from the guest).", "guest's nearest atoms' distances, Å": {"Mo": [1.95, 2.27, 2.3, 2.3, 2.46, 2.46]}, "guest's Bader charge, e": -1.32, "guest's Bader volume, Å³": 10.5, "quanta of the guest's vibrations, meV": [32, 34, 73], "relaxation volume, Å³": -2.4, "strain energy of the fixed cell, eV": 0.0, "atoms around the guest (x y z from it, Å)": "Mo 0.00 1.72 -0.91; Mo 0.00 1.49 1.70; Mo -2.25 0.22 0.44; Mo 2.25 0.22 0.44; Mo 1.23 -0.90 -1.93; Mo -1.23 -0.90 -1.93; Mo 1.22 -0.97 2.93; Mo -1.22 -0.97 2.93; Mo -2.46 -2.22 0.48; Mo 2.46 -2.22 0.48; Mo 0.00 -3.41 -0.76"}}, "at the Mo vacancy": {"lone vacancy's formation energy, eV": {"r²SCAN": 3.36, "r²SCAN+rVV10": 3.47, "PBEsol": 3.35, "RPBE": 3.05}, "solution energy, with the making of the vacancy, eV": {"from N₂ gas": {"static": {"r²SCAN": 3.37, "r²SCAN+rVV10": 3.31, "PBEsol": 3.06, "RPBE": 3.41}, "with zero-point energies": {"r²SCAN": 3.36, "r²SCAN+rVV10": 3.3, "PBEsol": 3.06, "RPBE": 3.41}}, "from NH₃, leaving H₂": {"static": {"r²SCAN": 4.36, "r²SCAN+rVV10": 4.31, "PBEsol": 4.29, "RPBE": 4.23}, "with zero-point energies": {"r²SCAN": 3.91, "r²SCAN+rVV10": 3.86, "PBEsol": 3.85, "RPBE": 3.8}}}, "binding energy, eV": {"static": {"r²SCAN": 1.76, "r²SCAN+rVV10": 1.84, "PBEsol": 1.74, "RPBE": 1.6}, "with zero-point energies": {"r²SCAN": 1.78, "r²SCAN+rVV10": 1.87, "PBEsol": 1.77, "RPBE": 1.63}}, "agreement": "r²SCAN, r²SCAN+rVV10, PBEsol and RPBE put the static binding energy from 1.60 to 1.84 eV, a spread of 14% of r²SCAN's value.", "log₁₀ of the vacancies per host atom that would trap half of the guests": {"100 °C": {"r²SCAN": -24.1, "r²SCAN+rVV10": -25.2, "PBEsol": -23.9, "RPBE": -22.1}, "400 °C": {"r²SCAN": -13.4, "r²SCAN+rVV10": -14.0, "PBEsol": -13.3, "RPBE": -12.3}, "800 °C": {"r²SCAN": -8.4, "r²SCAN+rVV10": -8.8, "PBEsol": -8.4, "RPBE": -7.7}}, "in r²SCAN": {"form": "The guest lies 1.23 Å from the nearest site, which is one of Mo. Site with no atom of its own within 0.7 Å: Mo (1.2 Å from the guest).", "guest's nearest atoms' distances, Å": {"Mo": [2.03, 2.07, 2.07], "Al": [2.11]}, "guest's Bader charge, e": -1.46, "guest's Bader volume, Å³": 11.6, "quanta of the guest's vibrations, meV": [27, 50, 59], "relaxation volume, Å³": -1.3, "strain energy of the fixed cell, eV": 0.0, "atoms around the guest (x y z from it, Å)": "Mo 1.73 0.00 1.06; Mo 0.76 1.27 -1.45; Mo 0.76 -1.27 -1.45; Al -1.68 0.00 -1.27; Al 0.66 -2.49 1.13; Al 0.66 2.49 1.13; Mo -2.92 0.00 1.13; Mo -1.81 -2.55 -0.13; Mo -1.81 2.55 -0.13; Al 3.19 0.00 -1.36"}}}, "run_times": ["a perfect crystal, relaxed in r²SCAN in VASP, 4 runs (1 to 8 atoms): 50 to 393 s each on 32 vCPUs (AMD EPYC, Intel Xeon).", "a perfect crystal, relaxed in PBEsol in VASP, 3 runs (1 to 8 atoms): 27 to 182 s each on 32 vCPUs (AMD EPYC).", "a perfect crystal, relaxed in RPBE in VASP, 3 runs (1 to 8 atoms): 27 to 259 s each on 32 vCPUs (AMD EPYC, Intel Xeon).", "a perfect crystal, relaxed in r²SCAN+rVV10 in VASP, 3 runs (1 to 8 atoms): 50 to 359 s each on 32 vCPUs (AMD EPYC, Intel Xeon).", "a reference gas, relaxed in r²SCAN in VASP, with its vibrations, 3 runs (2 to 4 atoms): 197 to 542 s each on 16 vCPUs (AMD EPYC).", "a reference gas, relaxed in PBEsol in VASP, with its vibrations, 3 runs (2 to 4 atoms): 131 to 211 s each on 16 vCPUs (AMD EPYC).", "a reference gas, relaxed in RPBE in VASP, with its vibrations, 3 runs (2 to 4 atoms): 90 to 210 s each on 16 vCPUs (AMD EPYC).", "a reference gas, relaxed in r²SCAN+rVV10 in VASP, with its vibrations, 3 runs (2 to 4 atoms): 550 to 1,448 s each on 16 vCPUs (AMD EPYC).", "single points in r²SCAN and r²SCAN+rVV10 in VASP, with Bader charges by critic2, and r²SCAN's levels on the fine mesh, 12 runs (127 to 129 atoms): 3,051 to 16,582 s each on 32 vCPUs (AMD EPYC, Intel Xeon).", "a PBEsol single point in VASP, on the coarse mesh, 12 runs (127 to 129 atoms): 1,587 to 3,063 s each on 16 vCPUs (AMD EPYC, Intel Xeon).", "a RPBE single point in VASP, on the coarse mesh, 12 runs (127 to 129 atoms): 1,434 to 2,500 s each on 16 vCPUs (AMD EPYC, Intel Xeon).", "a search for forms and paths with the learned potential PET-MAD-S 1.6, which only proposes structures (129 atoms): 5,269 s on 8 vCPUs (Intel Xeon).", "a search for forms and paths with the learned potential PET-OMat-S 1.0, which only proposes structures (129 atoms): 1,214 s on 8 vCPUs (AMD EPYC).", "the choice of the next runs, with any further paths from the learned potential PET-MAD-S 1.6, 14 runs: 2 to 461 s each on 4 vCPUs (AMD EPYC, Intel Xeon).", "a r²SCAN single point in VASP, to screen a proposed structure, 41 runs (127 to 129 atoms): 1,328 to 6,290 s each on 16 vCPUs (AMD EPYC, Intel Xeon).", "a r²SCAN relaxation in VASP, with the guest's force constants, 10 runs (128 to 129 atoms): 5,401 to 19,921 s each on 32 vCPUs (AMD EPYC, Intel Xeon).", "a r²SCAN search for a saddle in VASP, with the guest's force constants and a descent to its ends, 10 runs (129 atoms): 4,075 to 33,206 s each on 32 vCPUs (AMD EPYC, Intel Xeon).", "a r²SCAN search for a saddle in VASP, from an elastic band, with the guest's force constants and a descent to its ends (129 atoms): 17,370 s on 32 vCPUs (Intel Xeon).", "PBEsol single points in VASP, with and without spin, 4 runs (128 to 129 atoms): 3,880 to 4,730 s each on 16 vCPUs (AMD EPYC, Intel Xeon).", "a search for single sites' forms with the learned potential PET-MAD-S 1.6, which only proposes structures, 2 runs (127 atoms): 250 to 539 s each on 4 vCPUs (AMD EPYC).", "a search for single sites' forms with the learned potential PET-OMat-S 1.0, which only proposes structures, 2 runs (127 atoms): 155 to 179 s each on 4 vCPUs (AMD EPYC).", "a r²SCAN relaxation in VASP, 2 runs (127 atoms): 3,130 to 4,053 s each on 32 vCPUs (AMD EPYC, Intel Xeon).", "a search for the guest's forms at a vacancy with the learned potential PET-MAD-S 1.6, which only proposes structures, 4 runs (128 atoms): 421 to 766 s each on 8 vCPUs (AMD EPYC, Intel Xeon).", "a search for the guest's forms at a vacancy with the learned potential PET-OMat-S 1.0, which only proposes structures, 2 runs (128 atoms): 173 to 350 s each on 8 vCPUs (AMD EPYC, Intel Xeon)."]}